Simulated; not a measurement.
{"formula": "TeSO4", "space_group": "Ima2", "property": "phonon spectrum", "method": {"name": "harmonic phonons by finite displacements in r²SCAN", "program": "Our DFT code for the forces and phonopy 4.13 for the dynamical matrices, with our own scripts for the force constants, their interpolation and the sums", "known_error": "In our tests of r²SCAN, 11 of 136 crystals with a measured structure had an imaginary mode, and in 7 crystals whose lowest mode was at 20i to 73i cm⁻¹, VASP's lay within 9 cm⁻¹ of it. Those tests had phonopy's usual interpolation, and not this one, which hasn't been tested against measurement. It's least sure for the softest sound waves, which it can make too stiff or too soft, above all in layers, chains or molecules."}, "notes": ["The force constants are from frozen waves at 10 distinct wavevectors, on a superlattice that is at least 13 Å across.", "The LO–TO splitting is from Born charges and ε∞ found by perturbation theory in our DFT code with r²SCAN.", "The optical frequencies at Γ are without the shift of the longitudinal modes.", "The zone's boundary is listed only where a wave doubles the cell.", "A negative frequency is an imaginary one.", "Wavevectors q are in the reciprocal axes of the conventional cell. After ≡ comes the shortest equivalent one.", "The values leave out spin–orbit coupling.", "The remaining notes are on the crystal's structure and ground state.", "The gap in r²SCAN is typically 20 to 30% too narrow, by our tests.", "With spin–orbit coupling a gap in r²SCAN is usually too narrow, so it needn't be nearer the real one than the gap without."], "caution": "Some of these results are doubtful; see the notes after them.", "values": {"has_imaginary_modes": true, "most_imaginary_frequency_cm-1": -48, "most_imaginary_at": "Γ", "highest_frequency_cm-1": 1009, "optical_frequencies_at_gamma_cm-1": [-48, 52, 84, 116, 125, 130, 131, 135, 143, 149, 181, 201, 203, 247, 257, 289, 305, 420, 421, 460, 460, 483, 484, 596, 617, 638, 701, 707, 708, 868, 916, 951, 966], "highest_longitudinal_frequency_at_gamma_cm-1": 1009, "frequencies_at_zone_boundary_cm-1": {"q = (0, 0, 1) ≡ (0, 1, 0)": [-33, 47, 56, 63, 74, 78, 102, 109, 110, 125, 131, 133, 148, 200, 210, 215, 271, 286, 291, 306, 418, 421, 462, 475, 482, 520, 607, 621, 628, 694, 715, 759, 869, 929, 954, 1009], "q = (0, 1/2, 1/2)": [29, 48, 51, 64, 74, 95, 100, 108, 122, 127, 136, 145, 178, 181, 203, 211, 255, 264, 298, 300, 419, 428, 442, 459, 480, 484, 620, 626, 685, 698, 703, 723, 889, 920, 951, 958], "q = (1/2, 1/2, 0)": [34, 49, 72, 73, 95, 98, 119, 122, 137, 150, 162, 174, 211, 216, 245, 253, 272, 299, 327, 328, 419, 449, 451, 475, 479, 501, 606, 614, 636, 700, 800, 811, 884, 908, 973, 978], "q = (1/2, 0, 1/2)": [58, 58, 74, 74, 112, 112, 130, 130, 140, 140, 161, 161, 215, 215, 256, 256, 291, 291, 310, 310, 432, 432, 450, 450, 485, 485, 623, 623, 676, 676, 817, 817, 866, 866, 953, 953]}, "dispersion_cm-1": {"(ζ, 0, 0)": {"ζ = 0": [0, 0, 0, 39, 52, 84, 116, 130, 131, 135, 143, 149, 169, 181, 201, 247, 257, 289, 304, 400, 420, 428, 460, 461, 483, 484, 596, 617, 638, 701, 708, 868, 916, 933, 951, 966], "ζ = 1/2*": [34, 52, 66, 74, 87, 97, 114, 132, 144, 151, 160, 174, 212, 219, 245, 256, 267, 302, 319, 337, 421, 448, 452, 476, 484, 491, 603, 621, 634, 700, 803, 807, 877, 930, 953, 983], "ζ = 1": [-33, 47, 56, 63, 74, 78, 102, 109, 110, 125, 131, 133, 148, 200, 210, 215, 271, 286, 291, 306, 418, 421, 462, 475, 482, 520, 607, 621, 628, 694, 715, 759, 869, 929, 954, 1009]}, "(0, ζ, 0)": {"ζ = 0": [-48, 0, 0, 0, 52, 84, 116, 125, 131, 135, 143, 146, 149, 199, 201, 203, 257, 289, 295, 305, 420, 421, 460, 468, 484, 543, 596, 621, 638, 701, 707, 769, 868, 920, 966, 1009], "ζ = 1/2*": [-43, 31, 34, 54, 63, 78, 105, 120, 127, 132, 133, 137, 149, 201, 202, 211, 263, 290, 293, 306, 420, 420, 461, 470, 485, 532, 602, 615, 638, 697, 712, 764, 870, 923, 960, 1008], "ζ = 1": [-33, 47, 56, 63, 74, 78, 102, 109, 110, 125, 131, 133, 148, 200, 210, 215, 271, 286, 291, 306, 418, 421, 462, 475, 482, 520, 607, 621, 628, 694, 715, 759, 869, 929, 954, 1009]}, "(0, 0, ζ)": {"ζ = 0": [-48, 0, 0, 0, 52, 84, 116, 125, 130, 131, 135, 149, 157, 181, 203, 203, 247, 275, 289, 305, 421, 428, 460, 461, 483, 486, 617, 625, 688, 701, 707, 708, 898, 916, 951, 967], "ζ = 1/12*": [-48, 10, 16, 22, 52, 83, 116, 125, 129, 131, 132, 152, 158, 183, 202, 204, 247, 273, 289, 305, 421, 429, 459, 460, 483, 486, 618, 625, 689, 701, 707, 707, 898, 916, 951, 966], "ζ = 1/2*": [35, 43, 64, 68, 75, 79, 95, 115, 122, 131, 133, 152, 179, 180, 204, 208, 258, 258, 299, 300, 419, 432, 437, 459, 482, 484, 621, 627, 685, 698, 704, 722, 890, 919, 954, 956], "ζ = 1": [-33, 47, 56, 63, 74, 78, 102, 109, 110, 125, 131, 133, 148, 200, 210, 215, 271, 286, 291, 306, 418, 421, 462, 475, 482, 520, 607, 621, 628, 694, 715, 759, 869, 929, 954, 1009]}}, "density_of_states": {"bin_width_cm-1": 100, "percent_of_modes": [15, 20, 15, 4, 16, 0, 11, 4, 5, 8, 0], "percent_imaginary": 0.2}, "mean_frequency_cm-1": null, "zero_point_energy_meV_per_atom": null, "vibrational_entropy_J_per_K_mol_atoms": null, "isochoric_heat_capacity_J_per_K_mol_atoms": null}, "structure": {"cell": {"a": 6.582, "b": 12.259, "c": 4.478}, "sites": [["Te", "4b", 0.25, 0.1373, 0], ["S", "4b", 0.25, 0.6253, 0.2722], ["O", "4b", 0.25, 0.2012, 0.6138], ["O", "4b", 0.25, 0.5056, 0.1798], ["O", "8c", 0.072, 0.636, 0.5011]], "relaxed_in": "r²SCAN", "starting_structure": "a guess, made by putting other elements into another crystal's structure, and relaxing or resizing it with learned potentials"}, "ground_state": {"method": "r²SCAN", "program": "our DFT code", "energy_above_hull_meV_per_atom": 92, "magnetic_order": "none"}, "notes_on_the_results": {"notes": ["For the interpolation, each force constant, apart from the dipoles' part, which is summed by Ewald's method, is shared among its pair's periodic images, with weights that fall as the seventh power of their distance, and the shares are then adjusted to meet Born and Huang's conditions of rotational invariance and zero stress. That leaves the modes at the superlattice's own wavevectors as they were calculated.", "There are imaginary modes at 4 of the 10 wavevectors that were calculated. The lowest calculated mode is 48i cm⁻¹ at Γ. It has 79% of its kinetic energy on O and 15% on S. O moves furthest. So the crystal would distort at 0 K, unless zero-point motion prevents it. Heat can make such a structure stable, which harmonic phonons can't show.", "The sums over the modes don't count as values, since they need every mode to be real. With every imaginary mode, which is 0.2% of all, taken as a real one of the same size, the sums over the zone give a mean frequency of 385 cm⁻¹, a zero-point energy of 71.5 meV per atom, and at 298 K an entropy of 22.3 and a heat capacity of 18.3 J/(K·mol of atoms). The lowest gap in the spectrum runs from 400 to 418 cm⁻¹.", "The dispersion's lines are in the reciprocal axes of the conventional cell, and run from Γ up to the wave that doubles the primitive cell. A point with * is interpolated, which is least sure for the lowest branches, and can make a real mode imaginary, or an imaginary one real. At ζ = 0 the longitudinal modes have their shift for that direction."]}, "run_times": {"this_property": ["Our DFT code, r²SCAN single point, 23 runs (12 atoms, 72 k-points): 6 to 22 s each on 4 vCPUs, summing to 5.1 min.", "Our DFT code, r²SCAN single point, 160 runs: from 6 s (24 atoms, 36 k-points) to 66 s (72 atoms, 12 k-points) on 16 vCPUs, summing to 52 min.", "Our DFT code, r²SCAN DFPT permittivity and Born charges with their ground state (12 atoms, 48 k-points, 324-point k-mesh for the density and further k-points of its own for the field's response): 30 s on 16 vCPUs (Intel Xeon).", "phonopy, phonon spectrum and thermal properties from given force constants (12 atoms): 5 s on 4 vCPUs (AMD EPYC).", "phonopy, phonon spectrum and thermal properties from given force constants (12 atoms): 49 s on 1 vCPU (Intel Xeon).", "phonopy, phonon density of states from given force constants (12 atoms): 20 s on 1 vCPU (Intel Xeon).", "phonopy, phonon dispersion from given force constants (12 atoms): 1 s on 1 vCPU (Intel Xeon).", "Together these used 14 vCPU-hours."]}}